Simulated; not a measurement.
{"formula": "Fr2TlRhF6", "space_group": "Fm-3m", "property": "Bader charges", "method": {"name": "r²SCAN, with Bader's analysis of the density", "program": "our DFT code", "known_error": "In our tests on over 100 crystals, our DFT code's and VASP's mean charges of an element differed by 0.01 e in the median, and by about 0.3 e at most, in perchlorates, where our DFT code's match a calculation with all the electrons."}, "notes": ["A Bader charge is not an oxidation state: in a salt it's usually smaller, and in an alloy it also counts how the atoms share the space.", "Our own script averages the atoms' charges, and gives any maximum of the density on a bond between two like atoms of a non-metal or metalloid to those atoms.", "The values leave out spin–orbit coupling.", "The remaining notes are on the crystal's structure and ground state.", "Nearly all the compounds of Fr from which the hull is built are copies of like elements' compounds, so a missing competing phase is likelier than usual.", "In our tests on compounds of Rh, Ir, Pd, Pt or Au with oxygen or a halogen, the gap in r²SCAN was typically 30 to 50% narrower than HSE06's, which may itself be too wide.", "With spin–orbit coupling a gap in r²SCAN is usually too narrow, so it needn't be nearer the real one than the gap without."], "structure": {"cell": {"a": 9.306}, "sites": [["Fr", "8c", 0.25, 0.25, 0.25], ["Tl", "4a", 0, 0, 0], ["Rh", "4b", 0.5, 0.5, 0.5], ["F", "24e", 0.2855, 0, 0]], "relaxed_in": "r²SCAN", "starting_structure": "a guess, made by putting other elements into another crystal's structure, with its cell estimated from like compounds, by learned potentials and a fit to DFT's volumes"}, "values": {"mean_charges_e": {"Fr": 0.94, "Tl": 0.91, "Rh": 1.63, "F": -0.74}, "mean_basin_volumes_Å3": {"Fr": 37.8, "Tl": 26.0, "Rh": 11.9, "F": 14.7}}, "ground_state": {"method": "r²SCAN", "program": "our DFT code", "energy_above_hull_meV_per_atom": 0, "magnetic_order": "none"}, "run_times": {"this_property": ["Our DFT code, r²SCAN single point with Bader charges (10 atoms, 6×6×6 k-mesh): 17 s on 4 vCPUs (Intel Xeon)."]}}